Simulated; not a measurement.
{"formula": "FrAuPuSe3", "space_group": "Cmcm", "property": "orbital make-up of the electronic states", "method": {"name": "r²SCAN+rVV10, with Löwdin's projections of the states", "program": "our DFT code", "known_error": "In our tests on 61 crystals, our DFT code and VASP agreed within 0.05 eV on a centre and 1 point on a share nine times in ten, but another choice of orbitals often changes a share by 10 to 60% of itself, and typically moves a centre by 0.1 eV, or by 0.3 for an early metal's d and 0.7 for a metal's p."}, "notes": ["Our DFT code projects the states on free atoms' orbitals, made orthogonal by Löwdin's method, and our own script averages over energy, so counts and shares are approximate.", "A shell's centre is the mean energy of the middle 80% of its filled states, over all its element's atoms, and its marks are the means around their 10% and 90% points. Its count includes its share of the bonds, so a formally empty shell has one too.", "Energies are from the valence-band top, and states are counted down to −12 eV, or −17 for Pu 6d and Se 4p. A shell may have gaps between its marks, so its centre is a mean and needn't be a level. Weight in a distant band can pull a mark far out, and the centre too.", "In reality the 5f states of Pu are much changed by spin–orbit coupling and by correlation, which are left out, so their figures are only a rough guide.", "The shares of the highest filled and the lowest empty state are means over any states that are degenerate with them. Those within 0.3 eV can differ, since a flatter band nearby can outweigh that state.", "The rest of the states lies in shells that aren't named, such as most elements' outer s, or in no orbital, as between the atoms. Most metals' empty p shells aren't projected on, so their neighbours' counts and shares take in part of that weight.", "The d shell of Pu is wide enough to take in part of the neighbours' states, so its weight in the filled states can be too high.", "These states are calculated without spin–orbit coupling, which would split Au 5d and Se 4p.", "The remaining notes are on the crystal's structure and ground state.", "Nearly all the compounds of Fr from which the hull is built are copies of like elements' compounds, so a missing competing phase is likelier than usual.", "A partly filled 5f shell has several states in r²SCAN, and a calculation can end in one that is up to 0.1 eV per atom above the lowest, with another gap and another ranking of the magnetic orders.", "r²SCAN puts the filled 5f levels of plutonium too high and the empty ones too low, so the real gap may be much wider than r²SCAN's.", "r²SCAN+rVV10 can choose the wrong magnetic order, or give one to a crystal that really has none."], "caution": "The crystal's structure or ground state is in some doubt; see the notes after the results.", "values": {"filled_shells": {"Au 5d": {"electrons_per_atom": 9.5, "centre_eV": -3.81, "lower_mark_eV": -4.8, "upper_mark_eV": -1.3}, "Pu 6d": {"electrons_per_atom": 2.4, "centre_eV": null, "lower_mark_eV": null, "upper_mark_eV": -1.3}, "Pu 5f": {"electrons_per_atom": 5.2, "centre_eV": -1.41, "lower_mark_eV": -2.3, "upper_mark_eV": -0.5}, "Se 4p": {"electrons_per_atom": 4.5, "centre_eV": -2.45, "lower_mark_eV": -4.8, "upper_mark_eV": -0.7}}, "shares_within_0.3_eV_of_the_valence_band_top_percent": {"Pu 5f": 58, "Se 4p": 28, "Au 5d": 10, "Pu 6d": 2, "the rest": 2}, "shares_within_0.3_eV_of_the_conduction_band_bottom_percent": {"Pu 5f": 84, "Se 4p": 10, "Au 5d": 2, "Pu 6d": 1, "the rest": 2}, "shares_of_the_highest_filled_state_percent": {"Pu 5f": 80, "Se 4p": 13, "Au 5d": 6, "the rest": 1}, "shares_of_the_lowest_empty_state_percent": {"Pu 5f": 98, "the rest": 1}}, "structure": {"cell": {"a": 4.229, "b": 15.982, "c": 10.754}, "sites": [["Fr", "4c", 0, 0.2538, 0.25], ["Au", "4c", 0, 0.5455, 0.25], ["Pu", "4a", 0, 0, 0], ["Se", "4c", 0, 0.9422, 0.25], ["Se", "8f", 0, 0.3824, 0.5391]], "relaxed_in": "r²SCAN+rVV10", "starting_structure": "a guess, made by putting other elements into another crystal's structure, with its cell estimated from like compounds, by learned potentials and a fit to DFT's volumes"}, "ground_state": {"method": "r²SCAN+rVV10", "program": "our DFT code", "energy_above_hull_meV_per_atom": 0, "magnetic_order": "antiferromagnetic", "kind_of_order_is_decided_in_this_method": false}, "notes_on_the_results": {"notes": ["Part of Pu 6d lies far down, among the s bands, which pull its lower mark down to −12.7 eV, and can pull its centre too, which comes out at −4.43 eV, so neither is given as a value.", "The remaining notes are on the crystal's structure and ground state.", "The ground state's moments on plutonium are the spins alone, without the orbital moments that spin–orbit coupling brings. The real moments on plutonium, and their order, may be quite different, or they may vanish.", "The magnetic order is undecided, since the lowest states are too close to rank with confidence.", "The ground state's band edges weren't searched for again with spin–orbit coupling, so its gap with that may be too wide."]}, "run_times": {"this_property": ["Our DFT code, r²SCAN+rVV10 single point with density of states (24 atoms, 63 k-points, 312-point k-mesh for the density of states, spin-polarised): 18 min on 16 vCPUs (Intel Xeon)."]}}